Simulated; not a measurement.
{"material": "P4mm BaTiO₃(210) on P6₃mc BeO(10-10)", "family": "junctions of semiconductors and insulators", "design": {"substrate": "BeO", "film": "BaTiO3", "fit": 1}, "method": "One abrupt interface between two stoichiometric slabs in vacuum, at 0 K, with the film strained to the substrate. Indices are on the axes of each space group's standard setting. Each crystal was relaxed beforehand in r²SCAN+rVV10 in VASP. The learned potential PET-MAD ranked its faces and endings, and with D3 chose the arrangement, and but for magnetic metals and some other magnets set the film's thinning and inner displacements and each slab's far face, which DFT holds as they are. r²SCAN+rVV10 in our DFT code (PAW, 480 eV, dipole correction) relaxed up to 6 Å on each side of the interface, and the same atoms of each slab alone, for up to three pairs of endings. The values are those of the pair with the highest work of separation less the cost of its two cuts, which is the potential's less what the bare slabs gain in DFT. Band edges are those of the unstrained bulk crystals in HSE06, plus any spin–orbit shift from r²SCAN in VASP, lined up by the atoms' potentials in each slab's middle, and followed to the interface along any field there.", "check_against_measurements": {"summary": "The valence offsets were compared with published measurements on 103 pairs, whatever face was measured, and the conduction offsets on 40, many of them derived from measured gaps. They were 0.91 and 0.93 eV off (root mean square). Half of the valence offsets were within 0.38 eV, but 19 missed by over 1 eV, and the worst by 3.9 eV. Sorted afterwards, those with a face that is said to be made neutral by a partly filled plane, or with a warning of a field, did no better than predicting no change, and those with a gap of over 6 eV were about 1.2 eV off. The work and the dipole are unchecked. About a fifth of the library was added after this comparison: most of its magnets, ordered alloys and semimetals, every crystal of over 24 atoms, and those with Pr, Nd or a noble gas.", "properties": {"valence offset": {"bar": "missed, with a mean error in a change of 0.92 eV, against a bar of 0.35 and 1.76 for predicting no change", "least_change_taken_as_resolved": "0.95 eV"}, "conduction offset": {"bar": "missed, with a mean error in a change of 0.70 eV, against a bar of 0.35 and 1.42 for predicting no change", "least_change_taken_as_resolved": "0.95 eV"}}}, "warnings": ["Nothing tests how far the two crystals would react in time, or whether this interface could be grown. Other faces, endings or oxygen contents can give very different values."], "caution": "Some of these results are doubtful; see the notes after them.", "substrate": {"formula": "BeO", "space_group": "P6_3mc", "lattice_lengths_A": [2.689, 2.689, 4.366], "face": "(10-10)", "cells_in_the_ending": 1, "outer_planes_before_relaxing": "BeO, BeO at 0.8 Å, BeO at 2.3 Å", "on_the_relaxed_bare_face": "each element's outermost atom lies at a depth of 0.0 Å for O and 0.2 Å for Be", "hse06_gap_eV": 9.59, "r2scan_rvv10_gap_without_spin_orbit_coupling_eV": 8.51, "spin_orbit_coupling_included": false, "bare_ionisation_energy_eV": 8.47, "bare_electron_affinity_eV": -1.12}, "film": {"formula": "BaTiO3", "space_group": "P4mm", "lattice_lengths_A": [3.976, 3.976, 4.038], "face": "(210)", "cells_in_the_ending": 1, "outer_planes_before_relaxing": "TiO₂, BaO at 0.9 Å, TiO₂ at 1.8 Å, BaO at 2.7 Å", "on_the_relaxed_bare_face": "each element's outermost atom lies at a depth of 0.0 Å for O, 0.4 Å for Ti and 1.1 Å for Ba", "note": "The lattice lengths are the unstrained crystal's, and the bare levels the strained film's.", "hse06_gap_eV": 3.28, "r2scan_rvv10_gap_without_spin_orbit_coupling_eV": 2.21, "spin_orbit_coupling_included": true, "bare_ionisation_energy_eV": 6.37, "bare_electron_affinity_eV": 3.08}, "fit": "2 cells of BaTiO₃(210) on 6 of BeO(10-10), with [001] along [1-210], in 70.4 Å² and 278 atoms; the film is strained by −0.1% and −1.8% in the plane and +0.7% along its normal", "values": {"valence_offset_eV": 1.46, "conduction_offset_eV": -4.85, "work_of_separation_J_per_m2": 1.67, "shortest_distance_across_A": 1.6, "interface_dipole_eV": -0.64, "alignment": "straddling (type I), with the lower conduction edge in BaTiO₃ and the higher valence edge in BaTiO₃"}, "standard_errors": {}, "definitions": {"valence_offset_eV": "The film's valence edge less the substrate's.", "conduction_offset_eV": "The film's conduction edge less the substrate's.", "work_of_separation_J_per_m2": "The energy to part the interface into two relaxed slabs, with the film still strained.", "shortest_distance_across_A": "The shortest distance between an atom of the substrate and one of the film.", "interface_dipole_eV": "How far joining raises the film's levels against the substrate's, from where a common vacuum level puts them."}, "search": ["the learned potential PET-MAD, with D3's dispersion, relaxed 32 placings of 2 pairs of endings, and has a work of separation of 1.82 J/m² for this one", "BeO ends, before relaxing and in one cell of its face, in BeO, BeO at 0.8 Å, BeO at 2.3 Å", "BaTiO₃ ends, before relaxing and in one cell of its face, in TiO₂, BaO at 0.9 Å, TiO₂ at 1.8 Å, BaO at 2.7 Å"], "other_endings": ["in the same DFT with BaTiO₃ ending in BaO, TiO₂ at 0.9 Å, BaO at 1.8 Å, TiO₂ at 2.7 Å, which ranks 0.43 J/m² behind: valence offset +1.73 eV, conduction offset −4.58 eV, dipole −1.61 eV and work of separation 1.24 J/m², with a bare ionisation energy of 5.13 eV for BaTiO₃ and O–Be nearest across (its joined cell's furthest atom, of O, moved 0.90 Å)"], "bonding": "shortest distance across 1.60 Å (O–Be, the film's atom first); contacts within 1.17 times their covalent radii and 0.7 Å of both atoms' shortest: O–Be 7.1 per nm² at 1.60–1.73 Å, Ti–O 8.5 per nm² at 1.99–2.50 Å, Ti–Be 2.8 per nm² at 2.42–2.44 Å, Ba–O 4.3 per nm² at 2.68–2.86 Å, Ba–Be 1.4 per nm² at 3.19 Å", "structure": {"cell_A": [[8.066, 0.0, 0.0], [0.0, 8.732, 0.0], [0.0, 0.0, 50.4]], "symbols": "Be O Be O Be O Be O Be O Be O Be O Be O Be O Be O Be O Be O Be O Be O Be O Be O Be O Be O Be O Be O Be O Be O Be O Be O Be O Be O Be O Be O Be O Be O Be O Be O Be O Be O Be O Be O Be O Be O Be O Be O Be O Be O Be O Be O Be O Be O Be O Be O Be O Be O Be O Be O Be O Be O Be O Be O Be O Be O Be O Be O Be O Be O Be O Be O Be O Be O Be O Be O Be O Be O Be O Be O Be O Be O Be O Be O Be O Be O Be O Be O Be O Be O Be O Be O Ba O Ti O O Ba O Ti O O Ba O Ti O O Ba O Ti O O Ba O Ti O O Ba O Ti O O Ba O Ti O O Ba O Ti O O Ba O Ti O O Ba O Ti O O Ba O Ti O O Ba O Ti O O Ba O Ti O O Ba O Ti O O Ba O Ti O O Ba O Ti O O Ba O Ti O O Ba O Ti O O Ba O Ti O O Ba O Ti O O Ba O Ti O O Ba O Ti O O", "substrate_atoms": 168, "positions_from_the_learned_potential_A": [[2.69, 4.23, 7.77], [2.69, 2.74, 7.55], [1.34, 2.2, 8.18], [1.34, 0.54, 8.25], [1.34, 4.35, 9.87], [1.34, 2.72, 9.84], [2.69, 2.19, 10.59], [2.69, 0.54, 10.6], [2.69, 4.37, 12.15], [2.69, 2.72, 12.15], [1.34, 2.18, 12.93], [1.34, 0.53, 12.93], [1.34, 4.37, 14.48], [1.34, 2.72, 14.48], [2.69, 2.18, 15.26], [2.69, 0.53, 15.26], [2.69, 4.37, 16.81], [2.69, 2.72, 16.81], [1.34, 2.18, 17.58], [1.34, 0.53, 17.58], [1.37, 4.36, 19.12], [1.35, 2.72, 19.14], [0.0, 2.17, 19.89], [8.06, 0.54, 19.89], [2.68, 4.34, 21.52], [2.7, 2.7, 21.43], [1.41, 2.04, 22.16], [1.36, 0.5, 22.13], [2.69, 8.59, 7.77], [2.69, 7.11, 7.55], [1.34, 6.56, 8.18], [1.34, 4.9, 8.25], [1.34, 8.72, 9.87], [1.34, 7.09, 9.84], [2.69, 6.56, 10.59], [2.69, 4.9, 10.6], [2.69, 8.73, 12.15], [2.69, 7.08, 12.15], [1.34, 6.55, 12.93], [1.34, 4.9, 12.93], [1.34, 8.73, 14.48], [1.34, 7.08, 14.48], [2.69, 6.55, 15.26], [2.69, 4.9, 15.26], [2.69, 8.73, 16.81], [2.69, 7.08, 16.81], [1.34, 6.55, 17.58], [1.34, 4.9, 17.58], [1.35, 0.0, 19.13], [1.36, 7.08, 19.16], [0.02, 6.57, 19.87], [8.06, 4.92, 19.85], [2.69, 8.68, 21.47], [2.69, 7.02, 21.64], [1.27, 6.59, 22.43], [1.26, 4.89, 22.25], [5.38, 4.23, 7.77], [5.38, 2.74, 7.55], [4.03, 2.2, 8.18], [4.03, 0.54, 8.25], [4.03, 4.35, 9.87], [4.03, 2.72, 9.84], [5.38, 2.19, 10.59], [5.38, 0.54, 10.6], [5.38, 4.37, 12.15], [5.38, 2.72, 12.15], [4.03, 2.18, 12.93], [4.03, 0.53, 12.93], [4.03, 4.37, 14.48], [4.03, 2.72, 14.48], [5.38, 2.18, 15.26], [5.38, 0.53, 15.26], [5.38, 4.37, 16.81], [5.38, 2.72, 16.81], [4.03, 2.18, 17.58], [4.03, 0.53, 17.58], [4.01, 4.36, 19.12], [4.03, 2.72, 19.13], [2.7, 2.16, 19.89], [2.69, 0.51, 19.88], [5.38, 4.38, 21.32], [5.37, 2.75, 21.48], [3.98, 2.04, 22.19], [4.02, 0.49, 22.15], [5.38, 8.59, 7.77], [5.38, 7.11, 7.55], [4.03, 6.56, 8.18], [4.03, 4.9, 8.25], [4.03, 8.72, 9.87], [4.03, 7.09, 9.84], [5.38, 6.56, 10.59], [5.38, 4.9, 10.6], [5.38, 8.73, 12.15], [5.38, 7.08, 12.15], [4.03, 6.55, 12.93], [4.03, 4.9, 12.93], [4.03, 8.73, 14.48], [4.03, 7.08, 14.48], [5.38, 6.55, 15.26], [5.38, 4.9, 15.26], [5.38, 8.73, 16.81], [5.38, 7.08, 16.81], [4.03, 6.55, 17.58], [4.03, 4.9, 17.58], [4.03, 8.73, 19.13], [4.01, 7.08, 19.16], [2.69, 6.54, 20.0], [2.69, 4.9, 19.96], [5.37, 0.01, 21.5], [5.39, 7.07, 21.46], [4.12, 6.56, 22.43], [4.11, 4.87, 22.27], [8.06, 4.23, 7.77], [8.06, 2.74, 7.55], [6.72, 2.2, 8.18], [6.72, 0.54, 8.25], [6.72, 4.35, 9.87], [6.72, 2.72, 9.84], [8.07, 2.19, 10.59], [8.07, 0.54, 10.6], [8.07, 4.37, 12.15], [8.07, 2.72, 12.15], [6.72, 2.18, 12.93], [6.72, 0.53, 12.93], [6.72, 4.37, 14.48], [6.72, 2.72, 14.48], [8.07, 2.18, 15.26], [8.07, 0.53, 15.26], [8.07, 4.37, 16.81], [8.07, 2.72, 16.81], [6.72, 2.18, 17.58], [6.72, 0.53, 17.58], [6.72, 4.36, 19.09], [6.72, 2.72, 19.14], [5.37, 2.16, 19.88], [5.38, 0.54, 19.89], [8.05, 4.39, 21.32], [0.0, 2.75, 21.48], [6.72, 2.14, 22.19], [6.72, 0.57, 22.19], [8.06, 8.59, 7.77], [8.06, 7.11, 7.55], [6.72, 6.56, 8.18], [6.72, 4.9, 8.25], [6.72, 8.72, 9.87], [6.72, 7.09, 9.84], [8.07, 6.56, 10.59], [8.07, 4.9, 10.6], [8.07, 8.73, 12.15], [8.07, 7.08, 12.15], [6.72, 6.55, 12.93], [6.72, 4.9, 12.93], [6.72, 8.73, 14.48], [6.72, 7.08, 14.48], [8.07, 6.55, 15.26], [8.07, 4.9, 15.26], [8.07, 8.73, 16.81], [8.07, 7.08, 16.81], [6.72, 6.55, 17.58], [6.72, 4.9, 17.58], [6.73, 0.01, 19.13], [6.72, 7.09, 19.13], [5.36, 6.58, 19.88], [5.38, 4.92, 19.86], [0.0, 0.01, 21.49], [8.05, 7.07, 21.46], [6.72, 6.45, 21.93], [6.72, 4.91, 22.21], [2.73, 0.05, 42.71], [4.7, 4.28, 42.85], [4.8, 2.87, 41.85], [6.71, 2.55, 42.03], [4.73, 7.19, 41.96], [2.76, 5.37, 41.38], [4.7, 0.93, 41.25], [4.8, 7.94, 40.26], [6.71, 7.98, 40.23], [4.72, 3.63, 40.18], [2.76, 1.87, 39.28], [4.7, 6.24, 39.33], [4.86, 4.56, 38.41], [6.69, 4.53, 38.45], [4.72, 0.18, 38.41], [2.76, 7.15, 37.53], [4.71, 2.79, 37.54], [4.83, 1.04, 36.64], [6.7, 1.04, 36.64], [4.73, 5.41, 36.64], [2.76, 3.66, 35.74], [4.71, 8.03, 35.75], [4.83, 6.28, 34.85], [6.7, 6.28, 34.85], [4.73, 1.92, 34.85], [2.76, 0.17, 33.95], [4.71, 4.54, 33.96], [4.83, 2.79, 33.06], [6.7, 2.79, 33.06], [4.73, 7.16, 33.06], [2.76, 5.41, 32.16], [4.71, 1.04, 32.17], [4.83, 8.03, 31.27], [6.7, 8.03, 31.27], [4.73, 3.66, 31.27], [2.76, 1.92, 30.37], [4.71, 6.28, 30.38], [4.83, 4.53, 29.48], [6.7, 4.54, 29.48], [4.73, 0.17, 29.48], [2.72, 7.12, 28.54], [4.69, 2.79, 28.48], [4.78, 0.97, 27.85], [6.59, 1.08, 27.63], [4.74, 5.48, 27.79], [2.68, 3.74, 26.68], [4.67, 8.27, 26.53], [4.83, 6.48, 25.72], [6.66, 6.49, 25.83], [4.06, 2.46, 23.78], [2.75, 0.26, 24.63], [4.82, 4.53, 25.27], [5.08, 3.85, 23.68], [6.73, 2.85, 23.79], [4.53, 6.95, 23.98], [6.76, 0.05, 42.71], [0.67, 4.28, 42.85], [0.77, 2.87, 41.85], [2.68, 2.55, 42.03], [0.69, 7.19, 41.96], [6.79, 5.37, 41.38], [0.67, 0.93, 41.25], [0.76, 7.94, 40.26], [2.68, 7.98, 40.23], [0.69, 3.63, 40.18], [6.79, 1.87, 39.28], [0.66, 6.24, 39.33], [0.82, 4.56, 38.41], [2.65, 4.53, 38.45], [0.69, 0.18, 38.41], [6.79, 7.15, 37.53], [0.68, 2.79, 37.54], [0.8, 1.04, 36.64], [2.67, 1.04, 36.64], [0.69, 5.41, 36.64], [6.79, 3.66, 35.74], [0.68, 8.03, 35.75], [0.8, 6.28, 34.85], [2.67, 6.28, 34.85], [0.69, 1.92, 34.85], [6.79, 0.17, 33.95], [0.68, 4.54, 33.96], [0.8, 2.79, 33.06], [2.67, 2.79, 33.06], [0.69, 7.16, 33.06], [6.79, 5.41, 32.16], [0.68, 1.04, 32.17], [0.8, 8.03, 31.27], [2.67, 8.03, 31.27], [0.69, 3.66, 31.27], [6.79, 1.92, 30.37], [0.68, 6.28, 30.38], [0.8, 4.53, 29.48], [2.67, 4.54, 29.48], [0.69, 0.17, 29.48], [6.84, 7.14, 28.52], [0.7, 2.78, 28.65], [0.84, 1.09, 27.62], [2.76, 1.11, 27.59], [0.69, 5.41, 27.75], [6.83, 3.77, 26.87], [0.7, 8.07, 26.71], [0.89, 6.46, 25.73], [2.69, 6.34, 25.96], [0.58, 1.91, 26.1], [6.93, 0.28, 24.81], [0.58, 4.62, 25.18], [0.32, 3.82, 23.65], [1.42, 2.51, 23.69], [0.9, 7.06, 23.98]], "relaxed_positions_A": [[2.69, 4.23, 7.77], [2.69, 2.74, 7.55], [1.34, 2.2, 8.18], [1.34, 0.54, 8.25], [1.34, 4.35, 9.87], [1.34, 2.72, 9.84], [2.69, 2.19, 10.59], [2.69, 0.54, 10.6], [2.69, 4.37, 12.15], [2.69, 2.72, 12.15], [1.34, 2.18, 12.93], [1.34, 0.53, 12.93], [1.34, 4.37, 14.48], [1.34, 2.72, 14.48], [2.69, 2.18, 15.26], [2.69, 0.53, 15.26], [2.69, 4.37, 16.81], [2.69, 2.72, 16.81], [1.34, 2.18, 17.58], [1.34, 0.53, 17.58], [1.37, 4.37, 19.13], [1.35, 2.72, 19.14], [0.0, 2.16, 19.9], [8.06, 0.53, 19.89], [2.69, 4.34, 21.54], [2.71, 2.71, 21.44], [1.41, 2.05, 22.17], [1.36, 0.5, 22.14], [2.69, 8.59, 7.77], [2.69, 7.11, 7.55], [1.34, 6.56, 8.18], [1.34, 4.9, 8.25], [1.34, 8.72, 9.87], [1.34, 7.09, 9.84], [2.69, 6.56, 10.59], [2.69, 4.9, 10.6], [2.69, 8.73, 12.15], [2.69, 7.08, 12.15], [1.34, 6.55, 12.93], [1.34, 4.9, 12.93], [1.34, 8.73, 14.48], [1.34, 7.08, 14.48], [2.69, 6.55, 15.26], [2.69, 4.9, 15.26], [2.69, 8.73, 16.81], [2.69, 7.08, 16.81], [1.34, 6.55, 17.58], [1.34, 4.9, 17.58], [1.35, 0.0, 19.14], [1.36, 7.08, 19.16], [0.02, 6.58, 19.89], [8.06, 4.92, 19.86], [2.69, 8.68, 21.48], [2.69, 7.02, 21.64], [1.26, 6.58, 22.46], [1.27, 4.89, 22.26], [5.38, 4.23, 7.77], [5.38, 2.74, 7.55], [4.03, 2.2, 8.18], [4.03, 0.54, 8.25], [4.03, 4.35, 9.87], [4.03, 2.72, 9.84], [5.38, 2.19, 10.59], [5.38, 0.54, 10.6], [5.38, 4.37, 12.15], [5.38, 2.72, 12.15], [4.03, 2.18, 12.93], [4.03, 0.53, 12.93], [4.03, 4.37, 14.48], [4.03, 2.72, 14.48], [5.38, 2.18, 15.26], [5.38, 0.53, 15.26], [5.38, 4.37, 16.81], [5.38, 2.72, 16.81], [4.03, 2.18, 17.58], [4.03, 0.53, 17.58], [4.01, 4.36, 19.13], [4.04, 2.72, 19.13], [2.7, 2.16, 19.91], [2.69, 0.51, 19.88], [5.38, 4.38, 21.34], [5.38, 2.74, 21.49], [4.0, 2.04, 22.21], [4.02, 0.49, 22.16], [5.38, 8.59, 7.77], [5.38, 7.11, 7.55], [4.03, 6.56, 8.18], [4.03, 4.9, 8.25], [4.03, 8.72, 9.87], [4.03, 7.09, 9.84], [5.38, 6.56, 10.59], [5.38, 4.9, 10.6], [5.38, 8.73, 12.15], [5.38, 7.08, 12.15], [4.03, 6.55, 12.93], [4.03, 4.9, 12.93], [4.03, 8.73, 14.48], [4.03, 7.08, 14.48], [5.38, 6.55, 15.26], [5.38, 4.9, 15.26], [5.38, 8.73, 16.81], [5.38, 7.08, 16.81], [4.03, 6.55, 17.58], [4.03, 4.9, 17.58], [4.03, 8.73, 19.14], [4.02, 7.08, 19.16], [2.69, 6.54, 20.01], [2.69, 4.89, 19.96], [5.38, 0.0, 21.52], [5.39, 7.06, 21.48], [4.12, 6.56, 22.46], [4.1, 4.86, 22.28], [8.06, 4.23, 7.77], [8.06, 2.74, 7.55], [6.72, 2.2, 8.18], [6.72, 0.54, 8.25], [6.72, 4.35, 9.87], [6.72, 2.72, 9.84], [8.07, 2.19, 10.59], [8.07, 0.54, 10.6], [8.07, 4.37, 12.15], [8.07, 2.72, 12.15], [6.72, 2.18, 12.93], [6.72, 0.53, 12.93], [6.72, 4.37, 14.48], [6.72, 2.72, 14.48], [8.07, 2.18, 15.26], [8.07, 0.53, 15.26], [8.07, 4.37, 16.81], [8.07, 2.72, 16.81], [6.72, 2.18, 17.58], [6.72, 0.53, 17.58], [6.72, 4.36, 19.1], [6.72, 2.72, 19.14], [5.37, 2.16, 19.9], [5.38, 0.53, 19.9], [8.06, 4.4, 21.34], [0.01, 2.75, 21.48], [6.72, 2.13, 22.22], [6.72, 0.56, 22.21], [8.06, 8.59, 7.77], [8.06, 7.11, 7.55], [6.72, 6.56, 8.18], [6.72, 4.9, 8.25], [6.72, 8.72, 9.87], [6.72, 7.09, 9.84], [8.07, 6.56, 10.59], [8.07, 4.9, 10.6], [8.07, 8.73, 12.15], [8.07, 7.08, 12.15], [6.72, 6.55, 12.93], [6.72, 4.9, 12.93], [6.72, 8.73, 14.48], [6.72, 7.08, 14.48], [8.07, 6.55, 15.26], [8.07, 4.9, 15.26], [8.07, 8.73, 16.81], [8.07, 7.08, 16.81], [6.72, 6.55, 17.58], [6.72, 4.9, 17.58], [6.72, 0.01, 19.14], [6.72, 7.09, 19.14], [5.36, 6.57, 19.89], [5.38, 4.91, 19.87], [-0.0, 0.01, 21.5], [8.05, 7.07, 21.48], [6.72, 6.45, 21.98], [6.72, 4.91, 22.23], [2.71, 0.05, 42.72], [4.68, 4.29, 42.86], [4.78, 2.88, 41.86], [6.69, 2.56, 42.04], [4.71, 7.2, 41.97], [2.74, 5.38, 41.39], [4.68, 0.94, 41.26], [4.78, 7.94, 40.27], [6.69, 7.99, 40.24], [4.71, 3.63, 40.19], [2.74, 1.87, 39.29], [4.68, 6.25, 39.34], [4.84, 4.56, 38.42], [6.67, 4.54, 38.46], [4.7, 0.19, 38.42], [2.74, 7.16, 37.54], [4.7, 2.8, 37.55], [4.81, 1.05, 36.65], [6.68, 1.05, 36.65], [4.71, 5.42, 36.65], [2.74, 3.67, 35.75], [4.7, 8.04, 35.76], [4.81, 6.29, 34.86], [6.68, 6.29, 34.86], [4.71, 1.92, 34.86], [2.74, 0.18, 33.96], [4.7, 4.54, 33.97], [4.81, 2.8, 33.07], [6.68, 2.8, 33.07], [4.71, 7.16, 33.07], [2.74, 5.42, 32.17], [4.7, 1.05, 32.18], [4.81, 8.04, 31.28], [6.68, 8.04, 31.28], [4.71, 3.67, 31.28], [2.74, 1.92, 30.38], [4.7, 6.29, 30.39], [4.81, 4.54, 29.49], [6.68, 4.54, 29.49], [4.71, 0.18, 29.49], [2.7, 7.13, 28.57], [4.67, 2.79, 28.47], [4.76, 0.98, 27.86], [6.57, 1.08, 27.62], [4.72, 5.49, 27.79], [2.67, 3.73, 26.71], [4.65, 8.28, 26.53], [4.81, 6.47, 25.76], [6.64, 6.48, 25.85], [4.08, 2.45, 23.8], [2.68, 0.26, 24.66], [4.81, 4.51, 25.3], [5.08, 3.86, 23.71], [6.73, 2.85, 23.8], [4.52, 6.93, 23.99], [6.74, 0.05, 42.72], [0.65, 4.29, 42.86], [0.75, 2.88, 41.86], [2.66, 2.56, 42.04], [0.67, 7.2, 41.97], [6.77, 5.38, 41.39], [0.65, 0.94, 41.26], [0.74, 7.94, 40.27], [2.66, 7.99, 40.24], [0.67, 3.63, 40.19], [6.77, 1.87, 39.29], [0.64, 6.25, 39.34], [0.81, 4.56, 38.42], [2.64, 4.54, 38.46], [0.67, 0.19, 38.42], [6.78, 7.16, 37.54], [0.66, 2.8, 37.55], [0.78, 1.05, 36.65], [2.65, 1.05, 36.65], [0.67, 5.42, 36.65], [6.78, 3.67, 35.75], [0.66, 8.04, 35.76], [0.78, 6.29, 34.86], [2.65, 6.29, 34.86], [0.67, 1.92, 34.86], [6.78, 0.18, 33.96], [0.66, 4.54, 33.97], [0.78, 2.8, 33.07], [2.65, 2.8, 33.07], [0.67, 7.16, 33.07], [6.78, 5.42, 32.17], [0.66, 1.05, 32.18], [0.78, 8.04, 31.28], [2.65, 8.04, 31.28], [0.67, 3.67, 31.28], [6.78, 1.92, 30.38], [0.66, 6.29, 30.39], [0.78, 4.54, 29.49], [2.65, 4.54, 29.49], [0.67, 0.18, 29.49], [6.83, 7.14, 28.55], [0.68, 2.78, 28.64], [0.82, 1.1, 27.64], [2.74, 1.11, 27.6], [0.68, 5.42, 27.76], [6.81, 3.74, 26.9], [0.68, 8.06, 26.72], [0.87, 6.45, 25.77], [2.67, 6.34, 25.98], [0.57, 1.89, 26.09], [6.89, 0.26, 24.87], [0.57, 4.61, 25.22], [0.33, 3.83, 23.67], [1.44, 2.53, 23.69], [0.88, 7.03, 23.99]], "largest_force_eV_per_A": 0.019}, "notes_on_the_results": {"warnings": ["The joined cell has rearranged, moving an atom of O in BaTiO₃ by 2.3 Å, and another search could end elsewhere.", "The crystals have begun to react or mix, and the values include that. These atoms have lost at least half of their shortest bonds to their own crystal, and are bonded to the other: 1 O of BaTiO₃ (from Ti to Be)."]}, "run_times": ["structure search with the learned potential PET-MAD and D3 (278 atoms): 1,260 s on 16 vCPUs (AMD EPYC).", "r²SCAN+rVV10 potentials and edges of a bulk crystal in our DFT code, 2 runs (4 to 5 atoms): 3 to 7 s each on 16 vCPUs (AMD EPYC, Intel Xeon).", "HSE06 band edges of a bulk crystal in our DFT code, 2 runs (4 to 5 atoms): 4 to 14 s each on 16 vCPUs (AMD EPYC, Intel Xeon).", "r²SCAN+rVV10 relaxation of a slab in our DFT code, 5 runs (110 to 278 atoms): 71 to 701 s each on 16 vCPUs (AMD EPYC).", "r²SCAN+rVV10 single point of a slab in our DFT code, 2 runs (278 atoms): 245 to 299 s each on 60 vCPUs (AMD EPYC, Intel Xeon).", "r²SCAN+rVV10 single point of a slab in our DFT code, 3 runs (110 to 168 atoms): 79 to 147 s each on 16 vCPUs (AMD EPYC)."]}